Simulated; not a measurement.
{"formula": "LaNdAl2O6", "space_group": "Imm2", "property": "effective masses", "method": {"name": "r²SCAN without spin–orbit coupling or phonons, as the bare bands' conductivity masses, averaged over each edge's carriers at 300 K", "program": "Our DFT code and BoltzTraP2 26.3.1", "known_error": "We have no test with 4f electrons in the core, and in our tests against HSE06 with spin–orbit coupling, r²SCAN's mean masses were 8% off for the electrons of 12 semiconductors and 13% off for the holes of nine, which were mostly too light."}, "notes": ["A carrier's mass is the harmonic mean over directions.", "The distance to the next band is the least at one k-point, among the states within 0.1 eV of the edge.", "Real 4f levels, which are left out, can lie within the gap, and then take the place of a band edge.", "Coordinates of k are in the reciprocal axes of the conventional cell.", "The remaining notes are on the crystal's structure and ground state.", "Nd is calculated as trivalent, with its 4f electrons held in the core, so their moment and levels are left out. Its PAW file is pslibrary's, regenerated with an added f projector that was set by agreement with VASP.", "The gap in r²SCAN is usually too narrow, but the 4f levels that are left out, above all Pr's and Tb's, can really lie inside a wide gap, and make the real one narrower still."], "structure": {"cell": {"a": 5.331, "b": 7.535, "c": 5.361}, "sites": [["La", "2a", 0, 0, 0], ["Nd", "2b", 0, 0.5, 0.0049], ["Al", "4d", 0, 0.25, 0.501], ["O", "2a", 0, 0, 0.4551], ["O", "2b", 0, 0.5, 0.5542], ["O", "8e", 0.2474, 0.2759, 0.248]], "relaxed_in": "r²SCAN", "starting_structure": "a guess, made by putting other elements into another crystal's structure, and relaxing or resizing it with learned potentials"}, "values": {"electron_mass_mₑ": 0.62, "electron_masses_by_direction_mₑ": {"along a": 0.52, "along c": 0.67, "along b": 0.71}, "electron_density_of_states_mass_mₑ": 0.61, "effective_density_of_conduction_states_at_300_K_per_cm3": 1.2e+19, "conduction_bottom_at": "Γ", "distance_to_the_next_conduction_band_eV": 0.55, "hole_mass_mₑ": 1.8, "hole_masses_by_direction_mₑ": {"along a": 1.7, "along b": 1.8, "along c": 2.0}, "hole_density_of_states_mass_mₑ": 4.1, "effective_density_of_valence_states_at_300_K_per_cm3": 2.1e+20, "valence_top_at": "zone-boundary point k = (0.5, 0, 0.5)", "distance_to_the_next_valence_band_eV": 0.02}, "ground_state": {"method": "r²SCAN", "program": "our DFT code", "energy_above_hull_meV_per_atom": 3, "magnetic_order_without_4f_moments": "none"}, "run_times": {"this_property": ["Our DFT code, r²SCAN single point with band energies (10 atoms, 75 k-points, bands at 95 k-points): 25 s on 4 vCPUs (Intel Xeon).", "Our DFT code, r²SCAN single point with band energies, 4 runs (10 atoms, 75 k-points): from 8 s (bands at 288 k-points) to 16 s (bands at 263 k-points) on 16 vCPUs (Intel Xeon), summing to 51 s.", "BoltzTraP2, band interpolation and Boltzmann transport (10 atoms, 7 bands, 610 irreducible k-points): 12 s on 4 vCPUs (AMD EPYC).", "Together these used 16 vCPU-minutes."]}}